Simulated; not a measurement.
{"series": "the Pt 4f line of Pt that is bonded to nine Pt and one O at an interface, from that of the Pt electrode there, by the stack", "what_changes": "the stack, and the atom's own place and strain", "about": "These values are gathered from the members' own records, and the series may have further members that aren't given here. A pair of members is compared in the methods that have both. The methods disagree on it if two put it in opposite orders, each by more than any stated margin, and it's otherwise too close to tell if one is within that margin. Signs are counted likewise. A percentage is null where the mean size is within the margin. Agreement between methods doesn't show that they're right.", "quantities": [{"quantity": "its shift, in eV", "methods_and_checks": ["XPS binding energies by ΔSCF in VASP 6.6.1, with plane waves to 420 eV and PAW potentials, in the meta-GGA r²SCAN, the meta-GGA LAK and the GGA PBEsol, each self-consistent. A binding energy is the total energy with one core electron taken from one atom, less the ground state's, with the atoms held. The valence electrons relax about the hole. The hole is spherical and has no spin, and the other core electrons are frozen, so there are no multiplets, spin–orbit splittings, satellites or widths. The structures were relaxed beforehand in our DFT code's r²SCAN. The runs have the one k-point (¼, ¼, 0), 0.2 eV of Gaussian smearing and no spin. The electron goes to the Fermi level, so the cell stays neutral. The hole's periodic images are removed by this study's own model of a Gaussian charge between grounded plates, with the oxide's calculated optical permittivity. The metal's electrons screen the hole, partly on its own atom, whose gain is counted in the bands within about 1 eV of the Fermi level. Holes are made only in the metal and within about 5.5 Å of it, since in so small a cell a further one and its images can pull the oxide's conduction band down to the Fermi level. Each binding energy is calculated as a difference from the same line in a gas. A shift uses no measured value. Against measurements, this study's HSE06 values (r²SCAN's at metals) were off on average by 0.32 eV (28.4%) in 55 shifts of atoms at interfaces or defects (with the right sign in 50 of the 51 of 0.3 eV or more), 0.33 eV (12.1%) in 16 shifts between layers (with the right sign in 16 of the 16 of 0.3 eV or more) and 0.42 eV (42% of a typical shift of 1 eV) in 38 lines counted from another element's or from a metal's Fermi level. Our marks are 25% with nine right signs in ten for each of the first two groups, and 0.5 eV for the third. By those, the first misses. Without GeO₂'s values, whose miss led us to change Ge's PAW file, the first group was 0.29 eV (26.6%) off, and the first misses. 49 more measured values have no calculated one. A measured peak's assignment to a bonding is itself often inferred, and some were measured on another shell, as Ga's and Ge's 3d. As a test of the frozen core, HSE06's shifts between gas molecules were set against all-electron ΔSCF in PySCF: Pt 4f was, in one shift, 0.19 eV (4%) too large. Each value is one atom's, in one small model, and atoms of one bonding differ by a few tenths of an eV in a glass. The core is frozen but for the hole."], "members": [{"member": "Pt13 in a stack of amorphous ZrO₂ between Pt(111) electrodes, in the electrode's outer plane at interface 2", "note": "In r²SCAN this glass's bands lie about 0.5 eV higher in its middle than near its faces, which a charged defect feels.", "r²SCAN": 0.45, "LAK": 0.5, "PBEsol": 0.38}, {"member": "Pt14 in a stack of amorphous SiO₂ between Pt(111) electrodes, in the electrode's outer plane at interface 2", "r²SCAN": 0.35, "LAK": 0.41, "PBEsol": 0.29}, {"member": "Pt68 in a stack of amorphous Al₂O₃ between Pt(111) electrodes, in the electrode's outer plane at interface 1", "note": "In r²SCAN this glass's bands lie about 0.5 eV lower in its middle than near its faces, which a charged defect feels. ", "r²SCAN": 0.15, "LAK": 0.19, "PBEsol": 0.08}, {"member": "Pt7 in a stack of amorphous HfO₂ between Pt(111) electrodes, in the electrode's outer plane at interface 2", "r²SCAN": 0.4, "LAK": 0.45, "PBEsol": 0.32}, {"member": "Pt75 in a stack of monoclinic HfO₂(010) between Pt(111) electrodes, in the electrode's outer plane at interface 1", "r²SCAN": 0.39, "LAK": 0.42, "PBEsol": 0.33}], "agreement": {"margin": 0.1, "all methods": {"on_each_member's_sign": {"agree": 4, "disagree": 0, "too_close_to_tell": 1}, "on_each_pair's_order": {"agree": 4, "disagree": 0, "too_close_to_tell": 6}}, "LAK against r²SCAN": {"on_each_member's_sign": {"agree": 5, "disagree": 0}, "on_each_pair's_order": {"agree": 4, "disagree": 0, "too_close_to_tell": 6}, "mean_difference": 0.046, "mean_absolute_difference_as_percent_of_the_mean_size": 13.2, "mean_absolute_difference_in_changes_between_members_as_percent_of_their_mean_size": 10.8}, "PBEsol against r²SCAN": {"on_each_member's_sign": {"agree": 4, "disagree": 0, "too_close_to_tell": 1}, "on_each_pair's_order": {"agree": 4, "disagree": 0, "too_close_to_tell": 6}, "mean_difference": -0.068, "mean_absolute_difference_as_percent_of_the_mean_size": 19.5, "mean_absolute_difference_in_changes_between_members_as_percent_of_their_mean_size": 7.7}}}]}